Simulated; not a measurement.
{"step": "Al(CH3)I* → AlI* + CH3*", "face": "γ-TiAl(110)", "method": "r²SCAN+rVV10 single points in two plane-wave PAW programs, our DFT code and VASP 6.6.1 (at 600 eV, mostly on its GW or hard potentials, with real-space projectors and from a rough start in RPBE), on a saddle and the minima on its two sides, as rev-vdW-DF2 made them from a learned potential's path. They share the slab of 84 atoms, the k-mesh and the smearing. Both values are without spin, so that they can be compared. rev-vdW-DF2 found no moment at the saddle, though r²SCAN may have a lower, magnetic state. The minima needn't be the lowest states of the reactants and products, and a star marks what is adsorbed. This tests the programs, and says nothing of the functional's own error.", "bonded": {"before": "Al to 4 Al and 1 Ti; I to 1 Al", "top": "Al to 4 Al and 1 Ti; C to 1 Al", "after": "Al to 4 Al and 1 Ti; C to 1 Al"}, "top_above_the_minimum_before_it_eV": {"our DFT code": 0.41, "VASP": 0.401, "difference": "0.009 eV, 2.2% of their mean size"}, "top_above_the_minimum_after_it_eV": {"our DFT code": 0.043, "VASP": 0.042, "difference": "0.001 eV, of values near zero"}, "run_times": ["r²SCAN+rVV10 single point on a slab in our DFT code, with a search for lower electronic states, 3 runs (90 atoms): 138 to 187 s each on 16 vCPUs (AMD EPYC)."]}